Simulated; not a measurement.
{"property": "cleavage", "host": "LiNbO3", "host_structure": "LiNbO3-type", "plane": "(1 0 -1 0)", "series": ["The cleavage of LiNbO3-type LiNbO3", "The cleavage of LiNbO3-type crystals on (1 0 -1 0)"], "definition": "The work of separation is the energy to part the crystal at a cut, per unit area, and so is the sum of the two new faces' energies. The rigid one moves the two sides apart with no atom relaxed, and the traction is its slope with the opening. The rigid values are those of the cut that is given, which of those that were tried is the weakest rigidly, without spin. The relaxed ones are those of the slab's own cut, which relaxes lower, and to which any reconstruction, or start that names no cut, belongs. The lowest work also counts any wider cell that was searched. Griffith's toughness is the stress intensity at which a sharp mode-I crack on this plane releases the lowest work, by anisotropic elasticity in plane strain. It is given as a range over the directions of the crack's front. It leaves out lattice trapping and plastic flow, so a ductile metal's real toughness is far higher. The z axis is the plane's normal, so a slab's upper face is (1 0 -1 0).", "method": "r²SCAN in VASP 6.6.1 (a patched build), on 90 atoms that are 13.3 Å thick, in a cell of 5.14 × 13.88 Å, with about 12.5 Å of vacuum once they're apart. The learned potential PET-MAD ranked 21 cuts of the plane's own cell, and searched the lowest for other forms, in 210 relaxations from shakes and bursts of heat. No wider cell was searched. r²SCAN then relaxed the starts that are listed, and every value and structure here is DFT's. No atom was added or removed, and a reconstruction of a longer period would be missed. Forms in which N or O pairs as in a molecule were left out, where there was any other. Proposed forms in which a layer peels off were left out, since in a metastable crystal they begin another phase. So were clean faces on which the search's heat or hard shakes had put an atom on another element's site, or sunk one metal below another, which takes diffusion. The slab's middle, with 30 of its atoms, was held as in the crystal. The rest was relaxed on 4 k-points, and the energy is on 8 k-points, with Gaussian smearing of 0.07 eV and, where its faces differ, a dipole correction. A relaxation had that only if the slab has a gap and its two vacuum levels differ by over 1 eV. The closed cell has the same points in the plane, and its cut was opened by lengthening its third vector. All values are from plane waves to 600 eV and the PAW datasets Li_sv_GW, Nb_sv_GW and O_GW_new. Stresses were corrected for the basis's Pulay stress. Moments, parallel on each face, were tried on the atoms that lose bonds, in the rigid cut and in any low slab with a gap under 0.6 eV. A magnetic state is given if it's over 4 meV lower, so where moments are just setting in, a traction can be too high by a few per cent of the peak. PBEsol and r²SCAN+rVV10 repeated the key energies, and the traction at r²SCAN's peak, as single points on its structures, strained to their own lattices, but for r²SCAN+rVV10, which is on r²SCAN's. HSE06 repeated the relaxed work on the unstrained structures and 4 k-points, with r²SCAN's change to the finer mesh added. The other functionals had the starting moments of r²SCAN's magnetic states, and tried no others. Bader's charges are from critic2. Neighbours are listed out to 2.29 Å, or to 1.22 times the nearest one's distance if that is more, and gaps are those on the k-mesh. There is no spin–orbit coupling, zero-point motion or temperature.", "known_errors": "On the cases calculated so far, the main method missed its check against published measurements, most of them taken from abstracts or at second hand: Griffith's toughness was off by 31% (0.18 MPa√m) at the median of 37 measured planes of brittle crystals, and too low in 25, and the order was right in 92% of the pairs whose measurements differ by over 30%. The plane of lowest toughness was one that is seen to cleave most readily in 36 of 47 crystals. In a sample of planes, a finer k-mesh or a thicker slab moved the work by under 1%, but by 3% where a face reconstructs deeply. Single points in a second code, our DFT code, on the same structures gave most works within 2%, and all within about 4%. With dispersion a slab still attracts its images: twice the vacuum raised such functionals' works by up to 0.013 J/m², which is 3% of a layered crystal's. A harder search of the wider cells was then added wherever a wider form competes, except in metallic elements, but such a plane may have a still lower one. The traction is that of the cut of the lowest rigid work, and on the learned potential another cut's peak is over 10% lower in 4% of planes.", "doubts": ["Some of these results are doubtful; see the notes after them."], "rigid_work_of_separation_J_per_m2": {"r2SCAN": 5.55, "PBEsol": 5.25, "r2SCAN+rVV10": 5.92}, "relaxed_work_of_separation_J_per_m2": {"r2SCAN": 2.39, "PBEsol": 2.21, "r2SCAN+rVV10": 2.81, "HSE06": 2.06}, "agreement_on_the_lowest_work": "The methods span 0.75 J/m², or 32% of their mean size.", "peak_traction_GPa": {"r2SCAN": 36.4, "PBEsol": 35.4, "r2SCAN+rVV10": 37.6}, "agreement_on_the_traction": "The methods span 2.2 GPa, or 6% of their mean size.", "opening_at_the_peak_r2SCAN_ang": 0.55, "Griffith_toughness_r2SCAN_MPa_sqrt_m": [0.65, 0.67], "stiffness_along_the_normal_r2SCAN_GPa": 210, "cut": {"bonds_broken_in_the_cell": "3 Nb–O of 1.88 Å, 4 Li–O of 2.05 Å, 5 Nb–O of 2.13 Å, 6 Li–O of 2.24 Å", "outermost_atoms": "2 O on the upper face and 1 Li + 1 O on the lower", "shape": "the sides interlock by 0.24 Å", "bonds_broken_per_nm2": 25.2, "rigid_work_per_broken_bond_r2SCAN_eV": 1.37}, "perfect_crystal_r2SCAN": {"space_group": "R3c (161)", "conventional_cell_to_which_the_indices_refer": {"a_ang": 5.136, "c_ang": 13.883, "gamma": 120.0}, "gap_eV": 4.0, "atoms": [{"element": "O", "neighbours_ang": "1 Nb at 1.879, 1 Li at 2.049, 1 Nb at 2.135, 1 Li at 2.238", "bader_charge_e": -1.25}, {"element": "Li", "neighbours_ang": "3 O at 2.049, 3 O at 2.238", "bader_charge_e": 0.91}, {"element": "Nb", "neighbours_ang": "3 O at 1.879, 3 O at 2.135", "bader_charge_e": 2.85}]}, "rigid_opening_r2SCAN": {"columns": ["opening_ang", "energy_J_per_m2", "traction_GPa", "gap_eV"], "rows": ["0 | 0.0 | 0.0 | 4.05", "0.15 | 0.161 | 20.1 | 3.82", "0.3 | 0.554 | 30.9 | 3.33", "0.45 | 1.061 | 35.8 | 2.81", "0.55 | 1.424 | 36.4 | 2.48", "0.6 | 1.606 | 36.3 | 2.32", "0.8 | 2.309 | 33.6 | 1.75", "1.05 | 3.081 | 27.9 | 1.16", "1.4 | 3.911 | 19.8 | 0.56", "1.9 | 4.665 | 10.9 | 0.17", "2.6 | 5.173 | 4.42 | 0.1", "3.6 | 5.421 | 1.15 | 0.06", "apart | 5.548 | – | 0.02"]}, "starts_on_the_coarser_mesh_r2SCAN": [{"start": "the rigid cut", "ended": "unconverged"}, {"start": "the rigid cut", "cut": {"bonds_broken_in_the_cell": "3 Nb–O of 1.88 Å, 4 Li–O of 2.05 Å, 5 Nb–O of 2.13 Å, 6 Li–O of 2.24 Å", "outermost_atoms": "2 O on the upper face and 1 Li + 1 O on the lower", "shape": "the sides interlock by 0.24 Å"}, "ended": "unconverged"}, {"start": "the rigid cut", "cut": {"bonds_broken_in_the_cell": "2 Nb–O of 1.88 Å, 6 Li–O of 2.05 Å, 6 Nb–O of 2.13 Å, 6 Li–O of 2.24 Å", "outermost_atoms": "1 O on the upper face and 1 Li + 1 Nb + 2 O on the lower", "shape": "the sides interlock by 0.24 Å"}, "ended": "unconverged"}, {"start": "the potential's lowest", "work_J_per_m2": 2.39, "ended": "as the one given"}, {"start": "the potential's lowest", "cut": {"bonds_broken_in_the_cell": "3 Nb–O of 1.88 Å, 4 Li–O of 2.05 Å, 5 Nb–O of 2.13 Å, 6 Li–O of 2.24 Å", "outermost_atoms": "2 O on the upper face and 1 Li + 1 O on the lower", "shape": "the sides interlock by 0.24 Å"}, "work_J_per_m2": 2.53}, {"start": "the potential's lowest", "cut": {"bonds_broken_in_the_cell": "2 Nb–O of 1.88 Å, 6 Li–O of 2.05 Å, 6 Nb–O of 2.13 Å, 6 Li–O of 2.24 Å", "outermost_atoms": "1 O on the upper face and 1 Li + 1 Nb + 2 O on the lower", "shape": "the sides interlock by 0.24 Å"}, "work_J_per_m2": 2.45}, {"start": "a shake of the best", "work_J_per_m2": 2.39}], "relaxed_slab_r2SCAN": {"its_own_cut": {"bonds_broken_in_the_cell": "4 Nb–O of 1.88 Å, 4 Li–O of 2.05 Å, 4 Nb–O of 2.13 Å, 4 Li–O of 2.24 Å", "outermost_atoms": "2 O on both faces", "gap_between_its_atomic_planes_ang": 1.13}, "slab_gap_eV": 3.56, "ionisation_energy_of_the_highest_filled_level_which_may_be_a_surface_state_eV": {"upper_face": 7.53, "lower_face": 8.15}, "outermost_atoms_of_the_upper_face": [{"element": "O", "depth_ang": 0.0, "moved_outwards_ang": 0.86, "moved_sideways_ang": 1.5, "neighbours_ang": "1 Nb at 1.764, 1 Li at 2.021", "bader_charge_e": -1.1}, {"element": "Li", "depth_ang": 0.72, "moved_outwards_ang": 0.34, "moved_sideways_ang": 0.89, "neighbours_ang": "1 O at 1.887, 1 O at 2.021, 1 O at 2.138", "bader_charge_e": 0.92}, {"element": "O", "depth_ang": 1.07, "moved_outwards_ang": 0.15, "moved_sideways_ang": 0.63, "neighbours_ang": "1 Nb at 1.929, 1 Nb at 1.972", "bader_charge_e": -1.22}, {"element": "O", "depth_ang": 1.23, "moved_outwards_ang": -0.13, "moved_sideways_ang": 0.61, "neighbours_ang": "1 Nb at 1.776, 1 Li at 1.887", "bader_charge_e": -1.1}, {"element": "Nb", "depth_ang": 1.24, "moved_outwards_ang": -0.18, "moved_sideways_ang": 0.12, "neighbours_ang": "1 O at 1.764, 2 O at 1.869, 1 O at 1.929", "bader_charge_e": 2.65}], "outermost_atoms_of_the_lower_face": [{"element": "O", "depth_ang": 0.0, "moved_outwards_ang": 0.8, "moved_sideways_ang": 1.2, "neighbours_ang": "1 Nb at 1.763, 1 Li at 1.994", "bader_charge_e": -1.08}, {"element": "Li", "depth_ang": 0.76, "moved_outwards_ang": 0.19, "moved_sideways_ang": 0.16, "neighbours_ang": "1 O at 1.902, 1 O at 1.994, 1 O at 2.096", "bader_charge_e": 0.91}, {"element": "O", "depth_ang": 0.9, "moved_outwards_ang": 0.01, "moved_sideways_ang": 0.24, "neighbours_ang": "1 Nb at 1.751, 1 Li at 1.902", "bader_charge_e": -1.06}, {"element": "O", "depth_ang": 0.99, "moved_outwards_ang": 0.16, "moved_sideways_ang": 0.17, "neighbours_ang": "1 Nb at 1.864, 1 Nb at 2.066", "bader_charge_e": -1.2}, {"element": "Nb", "depth_ang": 1.28, "moved_outwards_ang": -0.33, "moved_sideways_ang": 0.22, "neighbours_ang": "1 O at 1.763, 2 O at 1.867, 1 O at 1.896", "bader_charge_e": 2.64}], "structure": {"cell_ang": [[5.136, 0.0, 0.0], [0.0, 13.883, 0.0], [0.0, 0.0, 24.7]], "atoms_ang": ["O 2.135 -1.252 5.447", "O -2.134 -8.194 5.447", "O 0.862 -5.625 6.349", "O 4.276 1.317 6.349", "Li 2.543 0.545 6.209", "Li 2.595 -6.396 6.209", "Nb 2.356 4.664 6.726", "Nb 2.782 -2.278 6.726", "O 5.997 3.590 6.436", "O 4.277 -3.351 6.436", "O 3.658 3.776 7.735", "O 1.479 -3.165 7.735", "O 3.395 -0.931 7.911", "O 6.878 6.010 7.911", "Li 5.058 5.187 8.135", "Li 5.216 -1.755 8.135", "Nb 5.196 9.127 7.640", "Nb 5.077 2.186 7.640", "O 8.688 8.184 7.939", "O 6.722 1.243 7.939", "O 6.192 8.396 9.183", "O 4.082 1.454 9.183", "O 5.824 3.782 9.338", "O 9.586 10.723 9.338", "Li 7.645 9.998 9.396", "Li 7.765 3.056 9.396", "Nb 7.731 13.981 9.414", "Nb 7.679 7.039 9.414", "O 11.238 13.009 9.587", "O 9.308 6.067 9.587", "O 8.702 13.008 10.698", "O 6.708 6.067 10.698", "O 8.358 8.380 10.805", "O 12.188 15.322 10.805", "Li 10.273 14.595 10.851", "Li 10.273 7.653 10.851", "Nb 10.273 18.512 10.851", "Nb 10.273 11.571 10.851", "O 13.759 17.636 11.049", "O 11.924 10.694 11.049", "O 11.270 17.636 12.181", "O 9.276 10.694 12.181", "O 10.927 13.008 12.287", "O 14.756 19.950 12.287", "Li 12.841 19.222 12.333", "Li 12.841 12.281 12.333", "Nb 12.841 23.140 12.333", "Nb 12.841 16.198 12.333", "O 16.327 22.264 12.532", "O 14.492 15.322 12.532", "O 13.838 22.264 13.664", "O 11.844 15.322 13.664", "O 13.495 17.636 13.770", "O 17.324 24.577 13.770", "Li 15.409 23.850 13.816", "Li 15.409 16.909 13.816", "Nb 15.409 27.768 13.816", "Nb 15.409 20.826 13.816", "O 18.895 26.891 14.015", "O 17.060 19.950 14.015", "O 16.446 26.871 15.076", "O 14.373 19.929 15.076", "O 16.030 22.244 15.271", "O 19.926 29.185 15.271", "Li 18.085 28.360 15.057", "Li 17.870 21.418 15.057", "Nb 17.927 32.357 15.284", "Nb 18.028 25.416 15.284", "O 21.503 31.408 15.513", "O 19.588 24.467 15.513", "O 19.022 31.671 16.717", "O 16.934 24.730 16.717", "O 18.674 26.935 16.652", "O 22.418 33.877 16.652", "Li 20.502 33.447 16.690", "Li 20.589 26.506 16.690", "Nb 20.752 37.077 16.998", "Nb 20.339 30.135 16.998", "O 24.882 35.254 17.445", "O 21.346 28.312 17.445", "O 22.115 36.402 18.255", "O 18.977 29.460 18.255", "O 21.470 30.964 18.089", "O 24.758 37.905 18.089", "Li 23.086 38.616 18.598", "Li 23.142 31.674 18.598", "Nb 23.042 41.748 18.084", "Nb 23.186 34.807 18.084", "O 28.073 40.497 19.322", "O 23.292 33.555 19.322"]}}, "notes_on_the_results": {"doubts": ["A trial of moments didn't converge, so a lower magnetic state may have been missed.", "One of the structures that were tried didn't converge, or ran out of time, so a lower one may have been missed.", "The clean slab's relaxation reaches its held middle, whose bonds changed by up to 4.8% and whose forces reach 0.9 eV/Å. So a thicker slab may give a lower work.", "The cut's two faces differ, and charge or a field can pass between them through so thin a slab. The work may then depend on its thickness. The rigid cut has no gap, as is usual for a polar cut, whose work may be much lower with a stepped cut in a larger cell than was searched."]}, "run_times": ["r²SCAN relaxation of the crystal, in VASP (10 atoms): 653 s on 32 vCPUs (AMD EPYC).", "a search of cuts and their faces on the learned potential PET-MAD (90 atoms): 2,432 s on 16 vCPUs (AMD EPYC).", "r²SCAN relaxation of a slab, in VASP, 3 runs (90 atoms): 5,238 to 17,570 s each on 32 vCPUs (AMD EPYC, Intel Xeon).", "r²SCAN relaxation of a slab, from a shake, in VASP (90 atoms): 10,263 s on 32 vCPUs (AMD EPYC).", "r²SCAN single point of a slab, in VASP, 5 runs (90 atoms): 2,179 to 28,820 s each on 32 vCPUs (AMD EPYC).", "a single point, in VASP, with no result as it passed its time limit: 36,004 s on 32 vCPUs (Intel Xeon).", "r²SCAN single point of the closed cell, in VASP, 2 runs (90 atoms): 494 to 1,050 s each on 32 vCPUs (AMD EPYC).", "r²SCAN single point of a partly opened cut, in VASP, 11 runs (90 atoms): 772 to 3,366 s each on 32 vCPUs (AMD EPYC, Intel Xeon).", "PBEsol relaxation of the crystal, in VASP (10 atoms): 86 s on 32 vCPUs (AMD EPYC).", "PBEsol single point of the closed cell, in VASP (90 atoms): 680 s on 32 vCPUs (Intel Xeon).", "PBEsol single point of a slab, in VASP, 2 runs (90 atoms): 2,221 to 9,259 s each on 32 vCPUs (AMD EPYC).", "PBEsol single point of a partly opened cut, in VASP (90 atoms): 1,011 s on 32 vCPUs (AMD EPYC).", "r²SCAN+rVV10 single point of the closed cell, in VASP (90 atoms): 1,211 s on 32 vCPUs (Intel Xeon).", "r²SCAN+rVV10 single point of a slab, in VASP, 2 runs (90 atoms): 6,010 to 7,171 s each on 32 vCPUs (AMD EPYC, Intel Xeon).", "r²SCAN+rVV10 single point of a partly opened cut, in VASP (90 atoms): 889 s on 32 vCPUs (Intel Xeon).", "HSE06 single point of the closed cell, in VASP (90 atoms): 7,163 s on 32 vCPUs (AMD EPYC).", "HSE06 single point of a slab, in VASP (90 atoms): 16,809 s on 32 vCPUs (AMD EPYC).", "r²SCAN phonons and stiffness of the unstrained crystal, in VASP (20 atoms): 1,820 s on 32 vCPUs (AMD EPYC)."]}